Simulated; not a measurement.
{"material": "I4₁/amd Sn(100) on Pmc2₁ AlInN₂(100) [wurtzite (11-20)]", "family": "metals on semiconductors and insulators", "design": {"substrate": "AlInN2", "film": "Sn", "fit": 1}, "method": "One abrupt interface between two stoichiometric slabs in vacuum, at 0 K, with the film strained to the substrate. Indices are on the axes of each space group's standard setting. Each crystal was relaxed beforehand in r²SCAN+rVV10 in VASP. The learned potential PET-MAD ranked its faces and endings, and with D3 chose the arrangement, and but for magnetic metals and some other magnets set the film's thinning and inner displacements and each slab's far face, which DFT holds as they are. r²SCAN+rVV10 in our DFT code (PAW, 480 eV, dipole correction) relaxed up to 6 Å on each side of the interface, and the same atoms of each slab alone, for up to three pairs of endings. The values are those of the pair with the highest work of separation less the cost of its two cuts, which is the potential's less what the bare slabs gain in DFT. Band edges are those of the unstrained bulk crystals in HSE06, plus any spin–orbit shift from r²SCAN in VASP, lined up by the atoms' potentials in each slab's middle, and followed to the interface along any field there.", "check_against_measurements": {"summary": "The barriers were compared with published measurements on 249 pairs, whatever face was measured and with a pair's two barriers related by its measured gap, and were 0.45 eV off for electrons and 0.53 for holes (root mean square), with the largest misses on wide gaps. Their differences between two substrates under one metal beat predicting none, though for electrons only narrowly without the gaps of over 5 eV, but those between two metals on one substrate didn't: they were 0.44 eV off against 0.38, though 70% of those measured at 0.2 eV or more had the right sign. The works were compared with those of 62 pairs, mostly from liquid drops on ceramics or glass and then raised by 28% (the median by which the solid metals' calculated surface energies exceed their liquids' measured surface tensions), and were 0.76 J/m² too high on average, most of all on nitrides, SiC and diamond, and their differences were worse than predicting none (1.04 against 0.54 J/m²). The dipole is unchecked. Where two metals' barriers were calculated to differ by 0.65 eV or more, the measured difference was typically a third of that, so a ranking of metals is the calculation's, and may not hold in real contacts. The 25 electron barriers that were calculated at 0.6 eV or less, with 1.5 eV or more for holes, were 0.5 eV too low on average. About a fifth of the library was added after this comparison: most of its magnets, ordered alloys and semimetals, every crystal of over 24 atoms, and those with Pr, Nd or a noble gas. Eleven electron barriers with those metals, seven of them Cr's, were then 0.77 eV off, or 0.43 without Cr on BN, which was 2.2 eV too low. Three more were stopped unfinished.", "properties": {"electron barrier": {"bar": "missed, with an error in a change of substrate of 0.63 eV, against a bar of 0.40 and 1.31 for predicting no change", "least_change_taken_as_resolved": "0.65 eV"}, "hole barrier": {"bar": "missed, with an error in a change of substrate of 0.80 eV, against a bar of 0.40 and 1.71 for predicting no change", "least_change_taken_as_resolved": "0.8 eV"}}, "failed": {"a barrier's change between two metals on one substrate": "an error of 0.44 eV, against a bar of 0.40 and 0.38 for predicting no change", "work of separation": "an error in a change of 1.04 J/m², against a bar of 0.45 and 0.54 for predicting no change"}}, "known_limit": "Against measurements of liquid metals on crystals with a gap, this method's works of separation did worse than predicting no change. They are those of ideal, clean faces, and can be many times the measured ones, above all on diamond, SiC and nitrides.", "warnings": ["Under this face, AlInN₂'s ordered cell has planes with unlike shares of In and Al, where a random alloy's are alike. So its bare levels and the values belong to this ordering and ending, and needn't be the alloy's.", "AlInN₂ is a small ordered cell, which stands for a crystal whose mixed atoms are usually disordered. Its gap and band edges may differ from a random one's by a few tenths of an eV.", "Nothing tests how far the two crystals would react in time, or whether this interface could be grown. Other faces, endings or oxygen contents can give very different values."], "caution": "Some of these results are doubtful; see the notes after them.", "substrate": {"formula": "AlInN2", "space_group": "Pmc2_1", "lattice_lengths_A": [3.288, 5.762, 5.368], "face": "(100)", "cells_in_the_ending": 1, "outer_planes_before_relaxing": "In₂N₂, Al₂N₂ at 1.6 Å", "on_the_relaxed_bare_face": "each element's outermost atom lies at a depth of 0.0 Å for N, 0.0 Å for In and 1.6 Å for Al", "hse06_gap_eV": 2.51, "r2scan_rvv10_gap_without_spin_orbit_coupling_eV": 1.75, "spin_orbit_coupling_included": true, "bare_ionisation_energy_eV": 5.72, "bare_electron_affinity_eV": 3.2}, "film": {"formula": "Sn", "space_group": "I4_1/amd", "lattice_lengths_A": [5.836, 5.836, 3.185], "face": "(100)", "cells_in_the_ending": 1, "outer_planes_before_relaxing": "Sn₂, Sn₂ at 2.9 Å", "note": "The lattice lengths are the unstrained crystal's, and the bare levels the strained film's.", "bare_work_function_eV": 4.26}, "fit": "5 cells of Sn(100) on 3 of AlInN₂(100), with [010] along [010], in 92.8 Å² and 184 atoms; the film is strained by +1.1% and −1.3% in the plane and +0.3% along its normal", "values": {"electron_barrier_eV": 0.45, "hole_barrier_eV": 2.07, "work_of_separation_J_per_m2": 1.43, "shortest_distance_across_A": 2.19, "interface_dipole_eV": 0.61}, "standard_errors": {}, "definitions": {"electron_barrier_eV": "The substrate's conduction edge less the Fermi level.", "hole_barrier_eV": "The Fermi level less the substrate's valence edge.", "work_of_separation_J_per_m2": "The energy to part the interface into two relaxed slabs, with the film still strained.", "shortest_distance_across_A": "The shortest distance between an atom of the substrate and one of the film.", "interface_dipole_eV": "How far joining raises the film's levels against the substrate's, from where a common vacuum level puts them."}, "search": ["the learned potential PET-MAD, with D3's dispersion, relaxed 32 placings of 2 pairs of endings, and has a work of separation of 1.56 J/m² for this one", "AlInN₂ ends, before relaxing and in one cell of its face, in In₂N₂, Al₂N₂ at 1.6 Å", "Sn ends, before relaxing and in one cell of its face, in Sn₂, Sn₂ at 2.9 Å", "AlInN₂'s indices are on its ordered cell's axes, and its (100) is the (11-20) face of its parent wurtzite"], "other_endings": ["in the same DFT with AlInN₂ ending in Al₂N₂, In₂N₂ at 1.6 Å, which ranks 0.48 J/m² behind: electron barrier 0.04 eV, hole barrier 2.48 eV, dipole −0.06 eV and work of separation 0.94 J/m², with a bare ionisation energy of 6.79 eV for AlInN₂ and Sn–N nearest across (its joined cell's furthest atom, of Sn, moved 0.75 Å; less sure, for charge in r²SCAN's own bands)"], "bonding": "shortest distance across 2.19 Å (Sn–N, the film's atom first); contacts within 1.17 times their covalent radii and 0.7 Å of both atoms' shortest: Sn–N 6.5 per nm² at 2.19–2.23 Å, Sn–In 3.2 per nm² at 2.88–3.02 Å", "structure": {"cell_A": [[0.0, 5.762, 0.0], [-16.105, 0.0, 0.0], [0.0, 0.0, 43.2]], "symbols": "Al Al N N In In N N Al Al N N In In N N Al Al N N In In N N Al Al N N In In N N Al Al N N In In N N Al Al N N In In N N Al Al N N In In N N Al Al N N In In N N Al Al N N In In N N Al Al N N In In N N Al Al N N In In N N Al Al N N In In N N Al Al N N In In N N Al Al N N In In N N Al Al N N In In N N Al Al N N In In N N Al Al N N In In N N Al Al N N In In N N Sn Sn Sn Sn Sn Sn Sn Sn Sn Sn Sn Sn Sn Sn Sn Sn Sn Sn Sn Sn Sn Sn Sn Sn Sn Sn Sn Sn Sn Sn Sn Sn Sn Sn Sn Sn Sn Sn Sn Sn", "substrate_atoms": 144, "positions_from_the_learned_potential_A": [[-7.98, 3.59, 7.08], [-10.66, 2.18, 7.08], [-6.23, 3.67, 6.77], [-8.91, 2.1, 6.77], [-10.76, 4.79, 8.35], [-8.08, 0.98, 8.35], [-8.59, 4.67, 8.47], [-5.9, 1.09, 8.47], [-8.04, 3.79, 10.11], [-10.72, 1.97, 10.11], [-6.15, 3.68, 10.06], [-8.83, 2.08, 10.06], [-10.73, 4.75, 11.72], [-8.05, 1.01, 11.72], [-8.55, 4.67, 11.72], [-5.87, 1.09, 11.72], [-8.04, 3.81, 13.37], [-10.73, 1.96, 13.37], [-6.16, 3.65, 13.37], [-8.85, 2.11, 13.37], [-10.73, 4.75, 15.01], [-8.05, 1.01, 15.01], [-8.55, 4.67, 15.01], [-5.87, 1.09, 15.01], [-8.04, 3.81, 16.65], [-10.73, 1.96, 16.65], [-6.16, 3.65, 16.65], [-8.85, 2.11, 16.65], [-10.73, 4.75, 18.3], [-8.05, 1.01, 18.3], [-8.55, 4.67, 18.3], [-5.87, 1.09, 18.3], [-8.04, 3.81, 19.94], [-10.73, 1.96, 19.94], [-6.16, 3.65, 19.94], [-8.85, 2.11, 19.94], [-10.75, 4.75, 21.58], [-8.06, 0.99, 21.56], [-8.57, 4.67, 21.57], [-5.89, 1.08, 21.56], [-8.03, 3.79, 23.17], [-10.75, 1.95, 23.2], [-6.16, 3.64, 23.25], [-8.87, 2.11, 23.22], [-10.76, 4.68, 24.89], [-8.1, 1.01, 24.84], [-8.59, 4.68, 24.73], [-5.91, 1.0, 24.73], [-2.61, 3.59, 7.08], [-5.29, 2.18, 7.08], [-0.86, 3.67, 6.77], [-3.54, 2.1, 6.77], [-5.39, 4.79, 8.35], [-2.71, 0.98, 8.35], [-3.22, 4.67, 8.47], [-0.54, 1.09, 8.47], [-2.67, 3.79, 10.11], [-5.35, 1.97, 10.11], [-0.78, 3.68, 10.06], [-3.47, 2.08, 10.06], [-5.36, 4.75, 11.72], [-2.68, 1.01, 11.72], [-3.18, 4.67, 11.72], [-0.5, 1.09, 11.72], [-2.67, 3.81, 13.37], [-5.36, 1.96, 13.37], [-0.8, 3.65, 13.37], [-3.48, 2.11, 13.37], [-5.36, 4.75, 15.01], [-2.68, 1.01, 15.01], [-3.18, 4.67, 15.01], [-0.5, 1.09, 15.01], [-2.67, 3.81, 16.65], [-5.36, 1.96, 16.65], [-0.8, 3.65, 16.65], [-3.48, 2.11, 16.65], [-5.36, 4.75, 18.3], [-2.68, 1.01, 18.3], [-3.18, 4.67, 18.3], [-0.5, 1.09, 18.3], [-2.67, 3.81, 19.94], [-5.36, 1.96, 19.94], [-0.8, 3.65, 19.94], [-3.48, 2.11, 19.94], [-5.37, 4.75, 21.59], [-2.69, 1.0, 21.58], [-3.2, 4.67, 21.58], [-0.51, 1.09, 21.56], [-2.69, 3.81, 23.2], [-5.37, 1.94, 23.17], [-0.81, 3.65, 23.24], [-3.5, 2.11, 23.24], [-5.41, 4.65, 25.01], [-2.75, 1.05, 24.91], [-3.23, 4.7, 24.8], [-0.56, 1.05, 24.73], [-13.35, 3.59, 7.08], [-16.03, 2.18, 7.08], [-11.6, 3.67, 6.77], [-14.28, 2.1, 6.77], [-0.03, 4.79, 8.35], [-13.45, 0.98, 8.35], [-13.96, 4.67, 8.47], [-11.27, 1.09, 8.47], [-13.4, 3.79, 10.11], [-16.09, 1.97, 10.11], [-11.52, 3.68, 10.06], [-14.2, 2.08, 10.06], [-16.1, 4.75, 11.72], [-13.42, 1.01, 11.72], [-13.92, 4.67, 11.72], [-11.24, 1.09, 11.72], [-13.41, 3.81, 13.37], [-16.09, 1.96, 13.37], [-11.53, 3.65, 13.37], [-14.22, 2.11, 13.37], [-16.1, 4.75, 15.01], [-13.42, 1.01, 15.01], [-13.92, 4.67, 15.01], [-11.24, 1.09, 15.01], [-13.41, 3.81, 16.65], [-16.09, 1.96, 16.65], [-11.53, 3.65, 16.65], [-14.22, 2.11, 16.65], [-16.1, 4.75, 18.3], [-13.42, 1.01, 18.3], [-13.92, 4.67, 18.3], [-11.24, 1.09, 18.3], [-13.41, 3.81, 19.94], [-16.09, 1.96, 19.94], [-11.53, 3.65, 19.94], [-14.22, 2.11, 19.94], [-0.01, 4.76, 21.58], [-13.43, 1.01, 21.59], [-13.94, 4.67, 21.57], [-11.25, 1.09, 21.58], [-13.45, 3.81, 23.19], [-16.1, 1.96, 23.17], [-11.57, 3.64, 23.25], [-14.23, 2.1, 23.26], [-0.12, 4.7, 24.96], [-13.5, 1.06, 24.99], [-14.02, 4.72, 24.78], [-11.29, 1.03, 24.77], [-13.68, 4.29, 36.43], [-11.37, 1.4, 36.43], [-12.1, 1.4, 33.54], [-12.92, 4.28, 33.54], [-13.43, 4.28, 30.64], [-11.3, 1.37, 30.71], [-10.93, 1.5, 26.88], [-13.71, 3.63, 26.62], [-0.79, 4.29, 36.43], [-14.59, 1.4, 36.43], [-15.32, 1.4, 33.54], [-0.03, 4.28, 33.54], [-0.94, 4.24, 30.62], [-14.42, 1.45, 30.6], [-0.13, 1.93, 26.66], [-15.41, 5.34, 28.41], [-4.01, 4.29, 36.43], [-1.71, 1.4, 36.43], [-2.44, 1.4, 33.54], [-3.25, 4.28, 33.54], [-3.99, 4.29, 30.65], [-1.58, 1.39, 30.65], [-3.03, 1.38, 27.88], [-2.44, 4.22, 26.82], [-7.24, 4.29, 36.43], [-4.93, 1.4, 36.43], [-5.66, 1.4, 33.54], [-6.48, 4.28, 33.54], [-7.15, 4.29, 30.63], [-4.86, 1.41, 30.63], [-5.57, 2.11, 26.57], [-8.05, 4.13, 26.77], [-10.46, 4.29, 36.43], [-8.15, 1.4, 36.43], [-8.88, 1.4, 33.54], [-9.7, 4.28, 33.54], [-10.36, 4.25, 30.56], [-7.96, 1.41, 30.63], [-8.06, 1.19, 27.75], [-11.1, 4.36, 27.73]], "relaxed_positions_A": [[-7.98, 3.59, 7.08], [-10.66, 2.18, 7.08], [-6.23, 3.67, 6.77], [-8.91, 2.1, 6.77], [-10.76, 4.79, 8.35], [-8.08, 0.98, 8.35], [-8.59, 4.67, 8.47], [-5.9, 1.09, 8.47], [-8.04, 3.79, 10.11], [-10.72, 1.97, 10.11], [-6.15, 3.68, 10.06], [-8.83, 2.08, 10.06], [-10.73, 4.75, 11.72], [-8.05, 1.01, 11.72], [-8.55, 4.67, 11.72], [-5.87, 1.09, 11.72], [-8.04, 3.81, 13.37], [-10.73, 1.96, 13.37], [-6.16, 3.65, 13.37], [-8.85, 2.11, 13.37], [-10.73, 4.75, 15.01], [-8.05, 1.01, 15.01], [-8.55, 4.67, 15.01], [-5.87, 1.09, 15.01], [-8.04, 3.81, 16.65], [-10.73, 1.96, 16.65], [-6.16, 3.65, 16.65], [-8.85, 2.11, 16.65], [-10.73, 4.75, 18.3], [-8.05, 1.01, 18.3], [-8.55, 4.67, 18.3], [-5.87, 1.09, 18.3], [-8.04, 3.81, 19.94], [-10.73, 1.96, 19.94], [-6.16, 3.65, 19.94], [-8.85, 2.11, 19.94], [-10.75, 4.74, 21.6], [-8.06, 1.01, 21.59], [-8.57, 4.67, 21.56], [-5.89, 1.08, 21.56], [-8.04, 3.81, 23.18], [-10.76, 1.94, 23.21], [-6.18, 3.64, 23.25], [-8.88, 2.12, 23.23], [-10.75, 4.67, 24.91], [-8.12, 1.06, 24.9], [-8.6, 4.73, 24.72], [-5.92, 1.01, 24.75], [-2.61, 3.59, 7.08], [-5.29, 2.18, 7.08], [-0.86, 3.67, 6.77], [-3.54, 2.1, 6.77], [-5.39, 4.79, 8.35], [-2.71, 0.98, 8.35], [-3.22, 4.67, 8.47], [-0.54, 1.09, 8.47], [-2.67, 3.79, 10.11], [-5.35, 1.97, 10.11], [-0.78, 3.68, 10.06], [-3.47, 2.08, 10.06], [-5.36, 4.75, 11.72], [-2.68, 1.01, 11.72], [-3.18, 4.67, 11.72], [-0.5, 1.09, 11.72], [-2.67, 3.81, 13.37], [-5.36, 1.96, 13.37], [-0.8, 3.65, 13.37], [-3.48, 2.11, 13.37], [-5.36, 4.75, 15.01], [-2.68, 1.01, 15.01], [-3.18, 4.67, 15.01], [-0.5, 1.09, 15.01], [-2.67, 3.81, 16.65], [-5.36, 1.96, 16.65], [-0.8, 3.65, 16.65], [-3.48, 2.11, 16.65], [-5.36, 4.75, 18.3], [-2.68, 1.01, 18.3], [-3.18, 4.67, 18.3], [-0.5, 1.09, 18.3], [-2.67, 3.81, 19.94], [-5.36, 1.96, 19.94], [-0.8, 3.65, 19.94], [-3.48, 2.11, 19.94], [-5.37, 4.74, 21.61], [-2.69, 1.01, 21.6], [-3.2, 4.68, 21.56], [-0.51, 1.09, 21.56], [-2.71, 3.82, 23.2], [-5.38, 1.94, 23.18], [-0.83, 3.65, 23.25], [-3.51, 2.12, 23.24], [-5.45, 4.65, 25.03], [-2.78, 1.08, 24.93], [-3.29, 4.73, 24.76], [-0.59, 1.05, 24.74], [-13.35, 3.59, 7.08], [-16.03, 2.18, 7.08], [-11.6, 3.67, 6.77], [-14.28, 2.1, 6.77], [-0.03, 4.79, 8.35], [-13.45, 0.98, 8.35], [-13.96, 4.67, 8.47], [-11.27, 1.09, 8.47], [-13.4, 3.79, 10.11], [-16.09, 1.97, 10.11], [-11.52, 3.68, 10.06], [-14.2, 2.08, 10.06], [-16.1, 4.75, 11.72], [-13.42, 1.01, 11.72], [-13.92, 4.67, 11.72], [-11.24, 1.09, 11.72], [-13.41, 3.81, 13.37], [-16.09, 1.96, 13.37], [-11.53, 3.65, 13.37], [-14.22, 2.11, 13.37], [-16.1, 4.75, 15.01], [-13.42, 1.01, 15.01], [-13.92, 4.67, 15.01], [-11.24, 1.09, 15.01], [-13.41, 3.81, 16.65], [-16.09, 1.96, 16.65], [-11.53, 3.65, 16.65], [-14.22, 2.11, 16.65], [-16.1, 4.75, 18.3], [-13.42, 1.01, 18.3], [-13.92, 4.67, 18.3], [-11.24, 1.09, 18.3], [-13.41, 3.81, 19.94], [-16.09, 1.96, 19.94], [-11.53, 3.65, 19.94], [-14.22, 2.11, 19.94], [-0.01, 4.75, 21.61], [-13.44, 1.01, 21.6], [-13.94, 4.67, 21.57], [-11.25, 1.09, 21.57], [-13.46, 3.8, 23.21], [-16.12, 1.96, 23.2], [-11.58, 3.64, 23.26], [-14.24, 2.09, 23.26], [-0.16, 4.7, 25.01], [-13.5, 1.02, 24.99], [-14.06, 4.71, 24.77], [-11.29, 1.01, 24.78], [-13.93, 4.39, 36.35], [-11.62, 1.5, 36.35], [-12.36, 1.5, 33.45], [-13.17, 4.38, 33.45], [-13.28, 4.44, 30.51], [-11.14, 1.36, 30.69], [-11.02, 1.51, 26.93], [-13.78, 3.54, 26.61], [-1.05, 4.39, 36.35], [-14.84, 1.5, 36.35], [-15.58, 1.5, 33.45], [-0.29, 4.38, 33.45], [-1.08, 4.33, 30.39], [-14.23, 1.6, 30.48], [-0.2, 1.94, 26.7], [-15.28, 5.36, 28.42], [-4.27, 4.39, 36.35], [-1.96, 1.5, 36.35], [-2.69, 1.5, 33.45], [-3.51, 4.38, 33.45], [-4.04, 4.36, 30.37], [-1.22, 1.46, 30.76], [-2.99, 1.4, 27.93], [-2.54, 4.25, 26.81], [-7.49, 4.39, 36.35], [-5.18, 1.5, 36.35], [-5.92, 1.5, 33.45], [-6.73, 4.38, 33.45], [-7.08, 4.34, 30.3], [-4.5, 1.47, 30.82], [-5.58, 2.09, 26.63], [-8.08, 4.19, 26.81], [-10.71, 4.39, 36.35], [-8.4, 1.5, 36.35], [-9.14, 1.5, 33.45], [-9.95, 4.38, 33.45], [-10.19, 4.24, 30.45], [-7.68, 1.47, 30.78], [-8.16, 1.29, 27.83], [-11.22, 4.38, 27.73]], "largest_force_eV_per_A": 0.069}, "notes_on_the_results": {"warnings": ["The joined cell has rearranged, moving an atom of Sn in Sn by 1.7 Å, and another search could end elsewhere.", "In the joined cell, through much of the slab of Sn, some distances between neighbours have changed by about 0.4 Å beyond any strain, so it may no longer have the structure that is named."]}, "run_times": ["structure search with the learned potential PET-MAD and D3 (184 atoms): 404 s on 16 vCPUs (AMD EPYC).", "r²SCAN+rVV10 potentials and edges of a bulk crystal in our DFT code (8 atoms): 5 s on 16 vCPUs (AMD EPYC).", "HSE06 band edges of a bulk crystal in our DFT code (8 atoms): 9 s on 16 vCPUs (AMD EPYC).", "r²SCAN+rVV10 relaxation of a slab in our DFT code, 5 runs (40 to 184 atoms): 126 to 1,176 s each on 16 vCPUs (Intel Xeon).", "r²SCAN+rVV10 single point of a slab in our DFT code, 5 runs (40 to 184 atoms): 52 to 888 s each on 16 vCPUs (AMD EPYC, Intel Xeon)."]}